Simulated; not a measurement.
{"formula": "CaBi2F12", "space_group": "P-1", "property": "infrared spectrum", "method": {"name": "r²SCAN+rVV10, from the harmonic vibrations at Γ and the Born charges, with the response to a field in r²SCAN", "program": "dft", "known_error": "In our tests of r²SCAN on 200 measured infrared and Raman lines of 41 crystals, half of the frequencies were within 1.6% and nine in ten within 7%, soft ones worst, but no intensity was compared with a measurement."}, "notes": ["By symmetry, the optical modes are 21Ag, seen in Raman spectra alone; and 21Au, seen in infrared spectra alone.", "Only a few kinds of bond are examined in naming a mode's motion, so it may also stretch others.", "The lines are at their harmonic, transverse frequencies. Stability away from Γ wasn't calculated. Intensities are areas, averaged over directions and for a mole of the formula as it's written. A relative one has the largest as 100, and is null where symmetry forbids the line. Only the main shares of the kinetic energy are given.", "The values leave out spin–orbit coupling.", "The remaining notes are on the crystal's structure and ground state.", "The gap of a halide in r²SCAN+rVV10 is typically 25 to 35% too narrow, by our tests."], "structure": {"cell": {"a": 5.082, "b": 5.732, "c": 8.792, "alpha": 104.57, "beta": 91.19, "gamma": 115.88}, "sites": [["Ca", "1a", 0, 0, 0], ["Bi", "2i", 0.2259, 0.4734, 0.7163], ["F", "2i", 0.1864, 0.7316, 0.6163], ["F", "2i", 0.1999, 0.7559, 0.2877], ["F", "2i", 0.2156, 0.7254, 0.9275], ["F", "2i", 0.2892, 0.2653, 0.8595], ["F", "2i", 0.2976, 0.2461, 0.531], ["F", "2i", 0.3304, 0.2846, 0.2187]], "relaxed_in": "r²SCAN+rVV10", "starting_structure": "a guess, made by putting other elements into another crystal's structure, and relaxing or resizing it with learned potentials"}, "values": {"infrared_active_lines": 21, "strongest_line_cm-1": 528, "its_intensity_km_per_mol": 517, "total_intensity_km_per_mol": 2726, "highest_polar_longitudinal_frequency_cm-1": 617, "lines": [{"frequency_cm-1": 55, "symmetry": "Ag", "relative_intensity": null, "raman_active": true, "kinetic_energy": "Bi 62%, F 38%", "motion": "shifts BiF₆ groups"}, {"frequency_cm-1": 59, "symmetry": "Ag", "relative_intensity": null, "raman_active": true, "kinetic_energy": "Bi 60%, F 40%", "motion": "shifts BiF₆ groups"}, {"frequency_cm-1": 68, "symmetry": "Au", "relative_intensity": 4, "raman_active": false, "kinetic_energy": "F 87%", "motion": "turns BiF₆ groups"}, {"frequency_cm-1": 69, "symmetry": "Au", "relative_intensity": 0, "raman_active": false, "kinetic_energy": "F 92%", "motion": "turns BiF₆ groups"}, {"frequency_cm-1": 70, "symmetry": "Ag", "relative_intensity": null, "raman_active": true, "kinetic_energy": "Bi 66%, F 34%", "motion": "shifts BiF₆ groups"}, {"frequency_cm-1": 86, "symmetry": "Au", "relative_intensity": 2, "raman_active": false, "kinetic_energy": "F 90%", "motion": "turns BiF₆ groups"}, {"frequency_cm-1": 100, "symmetry": "Ag", "relative_intensity": null, "raman_active": true, "kinetic_energy": "F 89%", "motion": "turns BiF₆ groups"}, {"frequency_cm-1": 112, "symmetry": "Ag", "relative_intensity": null, "raman_active": true, "kinetic_energy": "F 94%", "motion": "turns BiF₆ groups"}, {"frequency_cm-1": 112, "symmetry": "Au", "relative_intensity": 17, "raman_active": false, "kinetic_energy": "F 93%", "motion": "bends BiF₆ groups"}, {"frequency_cm-1": 125, "symmetry": "Au", "relative_intensity": 18, "raman_active": false, "kinetic_energy": "F 87%", "motion": "bends BiF₆ groups"}, {"frequency_cm-1": 143, "symmetry": "Ag", "relative_intensity": null, "raman_active": true, "kinetic_energy": "F 94%"}, {"frequency_cm-1": 150, "symmetry": "Ag", "relative_intensity": null, "raman_active": true, "kinetic_energy": "F 93%", "motion": "bends BiF₆ groups"}, {"frequency_cm-1": 157, "symmetry": "Au", "relative_intensity": 13, "raman_active": false, "kinetic_energy": "F 84%", "motion": "bends BiF₆ groups"}, {"frequency_cm-1": 158, "symmetry": "Au", "relative_intensity": 34, "raman_active": false, "kinetic_energy": "F 82%", "motion": "bends BiF₆ groups"}, {"frequency_cm-1": 161, "symmetry": "Ag", "relative_intensity": null, "raman_active": true, "kinetic_energy": "F 98%", "motion": "bends BiF₆ groups"}, {"frequency_cm-1": 174, "symmetry": "Ag", "relative_intensity": null, "raman_active": true, "kinetic_energy": "F 95%", "motion": "bends BiF₆ groups"}, {"frequency_cm-1": 174, "symmetry": "Au", "relative_intensity": 15, "raman_active": false, "kinetic_energy": "F 57%, Ca 30%", "motion": "bends BiF₆ groups"}, {"frequency_cm-1": 187, "symmetry": "Au", "relative_intensity": 20, "raman_active": false, "kinetic_energy": "F 79%", "motion": "bends BiF₆ groups"}, {"frequency_cm-1": 202, "symmetry": "Au", "relative_intensity": 12, "raman_active": false, "kinetic_energy": "F 67%, Ca 19%", "motion": "bends BiF₆ groups"}, {"frequency_cm-1": 204, "symmetry": "Ag", "relative_intensity": null, "raman_active": true, "kinetic_energy": "F 87%", "motion": "bends BiF₆ groups"}, {"frequency_cm-1": 219, "symmetry": "Au", "relative_intensity": 4, "raman_active": false, "kinetic_energy": "F 74%", "motion": "bends BiF₆ groups"}, {"frequency_cm-1": 227, "symmetry": "Au", "relative_intensity": 5, "raman_active": false, "kinetic_energy": "F 87%", "motion": "bends BiF₆ groups"}, {"frequency_cm-1": 230, "symmetry": "Ag", "relative_intensity": null, "raman_active": true, "kinetic_energy": "F 94%", "motion": "bends BiF₆ groups"}, {"frequency_cm-1": 231, "symmetry": "Ag", "relative_intensity": null, "raman_active": true, "kinetic_energy": "F 91%", "motion": "bends BiF₆ groups"}, {"frequency_cm-1": 257, "symmetry": "Ag", "relative_intensity": null, "raman_active": true, "kinetic_energy": "F 100%", "motion": "bends BiF₆ groups"}, {"frequency_cm-1": 273, "symmetry": "Ag", "relative_intensity": null, "raman_active": true, "kinetic_energy": "F 97%", "motion": "bends BiF₆ groups"}, {"frequency_cm-1": 284, "symmetry": "Ag", "relative_intensity": null, "raman_active": true, "kinetic_energy": "F 95%", "motion": "bends BiF₆ groups"}, {"frequency_cm-1": 293, "symmetry": "Au", "relative_intensity": 30, "raman_active": false, "kinetic_energy": "F 58%, Ca 35%"}, {"frequency_cm-1": 302, "symmetry": "Au", "relative_intensity": 26, "raman_active": false, "kinetic_energy": "Ca 51%, F 46%"}, {"frequency_cm-1": 312, "symmetry": "Au", "relative_intensity": 26, "raman_active": false, "kinetic_energy": "F 58%, Ca 39%"}, {"frequency_cm-1": 465, "symmetry": "Au", "relative_intensity": 55, "raman_active": false, "kinetic_energy": "F 96%", "motion": "stretches Bi–F antisymmetrically"}, {"frequency_cm-1": 466, "symmetry": "Ag", "relative_intensity": null, "raman_active": true, "kinetic_energy": "F 98%", "motion": "stretches Bi–F antisymmetrically"}, {"frequency_cm-1": 482, "symmetry": "Au", "relative_intensity": 50, "raman_active": false, "kinetic_energy": "F 97%", "motion": "stretches Bi–F antisymmetrically"}, {"frequency_cm-1": 483, "symmetry": "Ag", "relative_intensity": null, "raman_active": true, "kinetic_energy": "F 98%", "motion": "stretches Bi–F antisymmetrically"}, {"frequency_cm-1": 528, "symmetry": "Au", "relative_intensity": 100, "raman_active": false, "kinetic_energy": "F 91%", "motion": "stretches Bi–F"}, {"frequency_cm-1": 557, "symmetry": "Ag", "relative_intensity": null, "raman_active": true, "kinetic_energy": "F 96%", "motion": "stretches Bi–F"}, {"frequency_cm-1": 575, "symmetry": "Ag", "relative_intensity": null, "raman_active": true, "kinetic_energy": "F 90%", "motion": "stretches Bi–F antisymmetrically"}, {"frequency_cm-1": 576, "symmetry": "Au", "relative_intensity": 23, "raman_active": false, "kinetic_energy": "F 95%", "motion": "stretches Bi–F"}, {"frequency_cm-1": 578, "symmetry": "Ag", "relative_intensity": null, "raman_active": true, "kinetic_energy": "F 91%", "motion": "stretches Bi–F antisymmetrically"}, {"frequency_cm-1": 580, "symmetry": "Au", "relative_intensity": 47, "raman_active": false, "kinetic_energy": "F 90%", "motion": "stretches Bi–F antisymmetrically"}, {"frequency_cm-1": 597, "symmetry": "Au", "relative_intensity": 27, "raman_active": false, "kinetic_energy": "F 92%", "motion": "stretches Bi–F antisymmetrically"}, {"frequency_cm-1": 599, "symmetry": "Ag", "relative_intensity": null, "raman_active": true, "kinetic_energy": "F 89%", "motion": "stretches Bi–F antisymmetrically"}]}, "ground_state": {"method": "r²SCAN+rVV10", "program": "dft", "energy_above_hull_meV_per_atom": 0, "magnetic_order": "none"}, "notes_on_the_results": {"notes": ["The Born charges, as means over directions and each element's atoms, are 2.61 for Ca, 4.02 for Bi and −0.89 for F. A line's dipole needn't follow from the mean Born charges, since their principal values run from −1.77 to −0.59 for F."]}, "run_times": {"this_property": ["r²SCAN+rVV10 finite-difference Γ-point phonons with their ground state (15 atoms, 48 k-points): 4.2 min on 16 vCPUs (Intel Xeon).", "r²SCAN DFPT permittivity and Born charges with their ground state (15 atoms, 48 k-points, further k-points of its own for the field's response): 26 s on 16 vCPUs (AMD EPYC).", "Together these used 75 vCPU-minutes."]}}